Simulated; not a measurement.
{"series": "Wet etching by HF₂⁻, with 3 further water molecules: SiF₃ bound to a dopant", "what_changes": "the group that leaves", "about": "These values are gathered from the members' own records, and the series may have further members that aren't given here. A pair of members is compared in the methods that have both. The methods disagree on it if two put it in opposite orders, each by more than any stated margin, and it's otherwise too close to tell if one is within that margin. Signs are counted likewise. A percentage is null where the mean size is within the margin. Agreement between methods doesn't show that they're right.", "quantities": [{"quantity": "the free-energy barrier at 25 °C, in kJ/mol, as the largest rise from the separate reactants, their complex or an intermediate", "methods_and_checks": ["Each cluster is a free molecule, whose name gives the bond that breaks after a dash, or as atoms 1 and 2 of its SMILES, and one step's rate isn't a film's etch rate. The functionals' values are def2-TZVPD single points by PySCF 2.15.1, in SMD water unless another continuum is named, on B3LYP-D4's structures, which a learned potential proposed, and with B3LYP-D4's vibrations. Any CCSD(T) is Psi4 1.11's DLPNO, with MP2's correction to the basis limit and ωB97M-V's solvation. The separate reactants are the cluster alone, and the etchant with its waters, each at 1 mol/L but for water, which is pure. Every method's barrier is along the path whose top is the lowest found by ωB97M-V, though it may start from a minimum beside that path, and every method's highest free energy is on that same path, which needn't be the lowest by the other methods. These calculations missed their check against measurements. ωB97M-V's barriers are 13 kJ/mol (17%) off on average for molecules in water, and order 49 of 53 clearly different pairs rightly, but its differences are about as far off as the measured ones are large. Against films' etch rates it's 27 kJ/mol (30%) off for Si, Ge and their compounds, and 44 (54%) too low for metals' oxides. It orders only 24 of 35 clear pairs of films rightly, and wrongly makes nitride faster than silica in dilute HF, and Ge slower than Si in H₂O₂."], "members": [{"member": "SiF₃–SiH₃", "note": "Associative.", "ωB97M-V": 58.4, "PBE0-D3(BJ)": 63.3, "r²SCAN-D4": 52.2, "LC-ωPBE-D3(BJ)": 77.1, "CCSD(T)": 69.9, "ωB97M-V in C-PCM": 64.1}, {"member": "SiF₃–BH₃⁻", "note": "Associative. Its record lists a doubt.", "ωB97M-V": 116.5, "PBE0-D3(BJ)": 115.4, "r²SCAN-D4": 94.7, "LC-ωPBE-D3(BJ)": 119.1, "CCSD(T)": 124.2, "ωB97M-V in C-PCM": 121.9}, {"member": "SiF₃–PH₂", "note": "Associative. Its record lists a doubt.", "ωB97M-V": 43.1, "PBE0-D3(BJ)": 41.0, "r²SCAN-D4": 37.4, "LC-ωPBE-D3(BJ)": 44.4, "CCSD(T)": 49.2, "ωB97M-V in C-PCM": 43.4}, {"member": "SiF₃–AsH₂", "note": "Associative. Its record lists a doubt.", "ωB97M-V": 42.0, "PBE0-D3(BJ)": 40.9, "r²SCAN-D4": 35.9, "LC-ωPBE-D3(BJ)": 44.0, "ωB97M-V in C-PCM": 44.1}, {"member": "SiF₃–SbH₂", "note": "Associative. Its record lists a doubt.", "ωB97M-V": 35.2, "PBE0-D3(BJ)": 40.8, "r²SCAN-D4": 33.1, "LC-ωPBE-D3(BJ)": 41.7, "ωB97M-V in C-PCM": 32.5}], "agreement": {"margin": 4.0, "all methods": {"on_each_member's_sign": {"agree": 5, "disagree": 0}, "on_each_pair's_order": {"agree": 7, "disagree": 0, "too_close_to_tell": 3}}, "PBE0-D3(BJ) against ωB97M-V": {"on_each_member's_sign": {"agree": 5, "disagree": 0}, "on_each_pair's_order": {"agree": 7, "disagree": 0, "too_close_to_tell": 3}, "mean_difference": 1.24, "mean_absolute_difference_as_percent_of_the_mean_size": 5.0, "mean_absolute_difference_in_changes_between_members_as_percent_of_their_mean_size": 12.0}, "r²SCAN-D4 against ωB97M-V": {"on_each_member's_sign": {"agree": 5, "disagree": 0}, "on_each_pair's_order": {"agree": 8, "disagree": 0, "too_close_to_tell": 2}, "mean_difference": -8.38, "mean_absolute_difference_as_percent_of_the_mean_size": 14.2, "mean_absolute_difference_in_changes_between_members_as_percent_of_their_mean_size": 22.3}, "LC-ωPBE-D3(BJ) against ωB97M-V": {"on_each_member's_sign": {"agree": 5, "disagree": 0}, "on_each_pair's_order": {"agree": 7, "disagree": 0, "too_close_to_tell": 3}, "mean_difference": 6.22, "mean_absolute_difference_as_percent_of_the_mean_size": 10.5, "mean_absolute_difference_in_changes_between_members_as_percent_of_their_mean_size": 22.0}, "ωB97M-V in C-PCM against ωB97M-V": {"on_each_member's_sign": {"agree": 5, "disagree": 0}, "on_each_pair's_order": {"agree": 9, "disagree": 0, "too_close_to_tell": 1}, "mean_difference": 2.16, "mean_absolute_difference_as_percent_of_the_mean_size": 5.5, "mean_absolute_difference_in_changes_between_members_as_percent_of_their_mean_size": 12.2}, "CCSD(T) against ωB97M-V": {"on_each_member's_sign": {"agree": 3, "disagree": 0}, "on_each_pair's_order": {"agree": 3, "disagree": 0}, "mean_difference": 8.43, "mean_absolute_difference_as_percent_of_the_mean_size": 11.6, "mean_absolute_difference_in_changes_between_members_as_percent_of_their_mean_size": 7.4}}}, {"quantity": "the path's highest free energy above the separate reactants at 25 °C, in kJ/mol", "methods_and_checks": ["Each cluster is a free molecule, whose name gives the bond that breaks after a dash, or as atoms 1 and 2 of its SMILES, and one step's rate isn't a film's etch rate. The functionals' values are def2-TZVPD single points by PySCF 2.15.1, in SMD water unless another continuum is named, on B3LYP-D4's structures, which a learned potential proposed, and with B3LYP-D4's vibrations. Any CCSD(T) is Psi4 1.11's DLPNO, with MP2's correction to the basis limit and ωB97M-V's solvation. The separate reactants are the cluster alone, and the etchant with its waters, each at 1 mol/L but for water, which is pure. Every method's barrier is along the path whose top is the lowest found by ωB97M-V, though it may start from a minimum beside that path, and every method's highest free energy is on that same path, which needn't be the lowest by the other methods. These calculations missed their check against measurements. ωB97M-V's barriers are 13 kJ/mol (17%) off on average for molecules in water, and order 49 of 53 clearly different pairs rightly, but its differences are about as far off as the measured ones are large. Against films' etch rates it's 27 kJ/mol (30%) off for Si, Ge and their compounds, and 44 (54%) too low for metals' oxides. It orders only 24 of 35 clear pairs of films rightly, and wrongly makes nitride faster than silica in dilute HF, and Ge slower than Si in H₂O₂."], "members": [{"member": "SiF₃–SiH₃", "ωB97M-V": 53.0, "PBE0-D3(BJ)": 60.3, "r²SCAN-D4": 39.6, "LC-ωPBE-D3(BJ)": 77.1, "CCSD(T)": 69.9, "ωB97M-V in C-PCM": 57.6}, {"member": "SiF₃–BH₃⁻", "ωB97M-V": 116.5, "PBE0-D3(BJ)": 115.4, "r²SCAN-D4": 94.7, "LC-ωPBE-D3(BJ)": 119.1, "CCSD(T)": 124.2, "ωB97M-V in C-PCM": 121.9}, {"member": "SiF₃–PH₂", "ωB97M-V": 43.1, "PBE0-D3(BJ)": 41.0, "r²SCAN-D4": 37.4, "LC-ωPBE-D3(BJ)": 44.4, "CCSD(T)": 49.2, "ωB97M-V in C-PCM": 43.4}, {"member": "SiF₃–AsH₂", "ωB97M-V": 42.0, "PBE0-D3(BJ)": 40.9, "r²SCAN-D4": 35.9, "LC-ωPBE-D3(BJ)": 44.0, "ωB97M-V in C-PCM": 44.1}, {"member": "SiF₃–SbH₂", "ωB97M-V": 35.2, "PBE0-D3(BJ)": 40.8, "r²SCAN-D4": 33.1, "LC-ωPBE-D3(BJ)": 41.7, "ωB97M-V in C-PCM": 32.5}], "agreement": {"margin": 4.0, "all methods": {"on_each_member's_sign": {"agree": 5, "disagree": 0}, "on_each_pair's_order": {"agree": 5, "disagree": 0, "too_close_to_tell": 5}}, "PBE0-D3(BJ) against ωB97M-V": {"on_each_member's_sign": {"agree": 5, "disagree": 0}, "on_each_pair's_order": {"agree": 7, "disagree": 0, "too_close_to_tell": 3}, "mean_difference": 1.72, "mean_absolute_difference_as_percent_of_the_mean_size": 5.9, "mean_absolute_difference_in_changes_between_members_as_percent_of_their_mean_size": 14.7}, "r²SCAN-D4 against ωB97M-V": {"on_each_member's_sign": {"agree": 5, "disagree": 0}, "on_each_pair's_order": {"agree": 6, "disagree": 0, "too_close_to_tell": 4}, "mean_difference": -9.82, "mean_absolute_difference_as_percent_of_the_mean_size": 16.9, "mean_absolute_difference_in_changes_between_members_as_percent_of_their_mean_size": 27.1}, "LC-ωPBE-D3(BJ) against ωB97M-V": {"on_each_member's_sign": {"agree": 5, "disagree": 0}, "on_each_pair's_order": {"agree": 7, "disagree": 0, "too_close_to_tell": 3}, "mean_difference": 7.3, "mean_absolute_difference_as_percent_of_the_mean_size": 12.6, "mean_absolute_difference_in_changes_between_members_as_percent_of_their_mean_size": 28.9}, "ωB97M-V in C-PCM against ωB97M-V": {"on_each_member's_sign": {"agree": 5, "disagree": 0}, "on_each_pair's_order": {"agree": 9, "disagree": 0, "too_close_to_tell": 1}, "mean_difference": 1.94, "mean_absolute_difference_as_percent_of_the_mean_size": 5.2, "mean_absolute_difference_in_changes_between_members_as_percent_of_their_mean_size": 11.8}, "CCSD(T) against ωB97M-V": {"on_each_member's_sign": {"agree": 3, "disagree": 0}, "on_each_pair's_order": {"agree": 3, "disagree": 0}, "mean_difference": 10.2, "mean_absolute_difference_as_percent_of_the_mean_size": 14.4, "mean_absolute_difference_in_changes_between_members_as_percent_of_their_mean_size": 14.7}}}]}